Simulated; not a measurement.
{"property": "the binding of an adsorbed atom to a step, and its effect on the step's energy", "crystal": "hcp Ru", "terrace": "(0001)", "step": "the A step (close-packed, with a square microfacet)", "guest": "P", "series": ["Adsorbed atoms at the A step (close-packed, with a square microfacet) on Ru(0001), by the guest", "P adsorbed at steps, by the surface and its step"], "method": "Plane-wave PAW DFT in VASP 6.6.1, in r²SCAN+rVV10, PBEsol and RPBE, with the datasets P and Ru (made for PBE), a cutoff of 400 eV and 0.3 eV of first-order Methfessel–Paxton smearing, from which the energies are extrapolated to none. In rVV10, b is 11.95. PBEsol relaxed the atoms, keeping their symmetry, until no force passed 0.018 eV/Å, with rough real-space projectors and 5 k-points in the whole zone. Each method's energy is a single point on that structure, stretched to the method's own bulk lattice, on 9 k-points in PBEsol and as dense a mesh in the others. The runs have no spin. There is no spin–orbit, zero-point or thermal term. No reconstruction was tried, though some real faces and edges have one. The slab is a (01-19) vicinal face of 138 atoms, about 5 layers thick with its lowest 69 atoms held, whose terraces are 10.5 Å wide on average, between A and B steps in turn. It has one guest in each 8.1 Å along the steps. All sites share that cell and k-mesh, and the single points have a dipole correction.", "definitions": "The guest was relaxed from 4 hollow, bridge and top sites in the terrace's middle, and from 7 at the step: the hollows beside its edge or its foot, which is the lower terrace's first bare row, and the edge's bridges and tops. Of those starts, 5 were stopped after at most 15 steps, while still moving and over 0.5 eV above the lowest at the same place. Starts that ended alike are listed once, and one that slid to a repeat of a terrace's site nearer to a step is left out, though it can lie lower. Up to three sites at each place, within 0.15 eV of its lowest, then had each method's single point. No vibrations were calculated, so some sites may be saddles. Sites under the surface, at kinks or in place of a host's atom weren't tried, and may lie lower. The binding is the lowest energy in the terrace's middle less the lowest at the step, so a positive one means that the guest gathers at steps. The ratio of occupancies is the Boltzmann factor of that alone, for dilute guests in equilibrium. The change in the step's energy is for moving one guest from the terraces to each 8.1 Å of step. Distances are PBEsol's, with the edge and the terrace's plane taken at the unrelaxed sites, and neighbours' coordinates are along the step, across it towards the lower terrace, and up from the terrace. A change in the work function is from the clean slab's, is converged only to about 0.04 eV, and is left out where a run's density hadn't settled enough for that.", "known_errors": "This method missed our check against 30 observations of whether a guest gathers at steps, which asked it to beat always guessing steps. The sign of r²SCAN+rVV10's binding was right in 27 of the 29 that it was run on, and PBEsol's and RPBE's in 28 of 30, exactly as many as by that guess. Every wrong sign was that of a binding within about 0.06 eV of zero, and r²SCAN+rVV10's for Fe in Pt compared unlike magnetic states. The test is weak: only two of the observed guests stay on terraces, several were seen as rows and not as single atoms, and it doesn't test the binding's size. Those counts are for our usual k-mesh. On a denser one, r²SCAN+rVV10's binding of S on Cu(100) goes from just under zero to 0.02 eV, which makes that sign wrong too. The cell's size is the largest numerical error that we found. In PBEsol tests of guests on Cu, Mo and Ru, terraces about 1.5 times as wide moved the binding by 0.01 to 0.12 eV, which is 5 to 40% of those over 0.1 eV. From five to seven layers, that of Cu in Mo ranged from 0.30 to 0.35 eV. From five to eight, that of In in Cu fell from 0.13 to 0.09 eV, though on a denser k-mesh only from 0.11 to 0.10. Denser meshes moved four guests' bindings by at most 0.02 eV (17%), but that of S on a thinner slab of Cu(100) from 0.03 to 0.06 eV. For 40 guests on Cu and Ag that we chose for their sensitivity to the mesh, one 1.4 times as dense each way as our usual one moved the bindings by a median of 0.03 eV and by at most 0.05 eV, and those over 0.1 eV by 4 to 30%. On Al, a mesh 1.7 times as dense each way as our usual one moved them by up to 0.05 eV, which took that of Ag from 0.25 to 0.20 eV (20%). Relaxing in each method moved those of In and O on Cu, which have no spin, by under 0.01 eV (5%). In r²SCAN+rVV10 it lowered that of Mo in Cu, whose moment differs between methods, by 0.03 eV (19%). Randomly moved starts found no lower site in four cases.", "binding_to_the_step_eV": {"r²SCAN+rVV10": 0.77, "PBEsol": 0.85, "RPBE": 0.66}, "agreement": "The methods agree on its sign, and their range is 24% of their mean.", "lowest_at_the_step": {"r²SCAN+rVV10": "site 3", "PBEsol": "site 3", "RPBE": "site 3"}, "check_of_the_k_mesh": "On the relaxations' mesh, which is about 1.5 times as coarse each way, PBEsol's binding changes by +8 meV (1%), and its energies relative to the terrace by up to 8 meV. The values' own mesh usually errs by much less.", "log10_of_the_ratio_of_the_best_step_site's_occupancy_to_the_best_terrace_site's": {"25 °C": {"r²SCAN+rVV10": 13.0, "PBEsol": 14.3, "RPBE": 11.2}, "200 °C": {"r²SCAN+rVV10": 8.2, "PBEsol": 9.0, "RPBE": 7.1}, "400 °C": {"r²SCAN+rVV10": 5.8, "PBEsol": 6.3, "RPBE": 5.0}}, "change_in_the_step's_energy_at_this_coverage_meV_per_ang": {"r²SCAN+rVV10": -95, "PBEsol": -105, "RPBE": -81}, "clean_A_and_B_steps_mean_energy_from_thicker_slabs_meV_per_ang": {"r²SCAN+rVV10": 229, "PBEsol": 230, "RPBE": 187}, "sites": [{"site": 1, "place": "on the terrace, in an hcp hollow", "nearest_atoms": "3 Ru of the terrace at 2.28 to 2.29 Å", "above_the_terrace's_plane_ang": 1.57, "energy_relative_to_the_lowest_on_the_terrace_eV": {"r²SCAN+rVV10": 0.0, "PBEsol": 0.0, "RPBE": 0.0}, "neighbours_from_the_guest_ang": ["Ru 1.43 0.82 -1.57", "Ru -1.43 0.82 -1.57", "Ru 0.00 -1.68 -1.55"]}, {"site": 2, "place": "on the terrace, in an fcc hollow", "nearest_atoms": "3 Ru of the terrace at 2.31 to 2.33 Å", "above_the_terrace's_plane_ang": 1.72, "energy_above_this_place's_lowest_in_the_relaxations_eV": {"PBEsol": 0.31}}, {"site": 3, "place": "at the step", "nearest_atoms": "2 Ru of the foot at 2.34 Å, 2 Ru of the edge at 2.50 Å and 1 Ru of the terrace at 2.56 Å", "beyond_the_edge_ang": 2.02, "above_the_edge_ang": -0.35, "energy_relative_to_the_lowest_on_the_terrace_eV": {"r²SCAN+rVV10": -0.77, "PBEsol": -0.85, "RPBE": -0.66}, "neighbours_from_the_guest_ang": ["Ru -1.40 -0.48 -1.81", "Ru 1.40 -0.48 -1.81", "Ru -1.34 -2.10 0.26", "Ru 1.34 -2.10 0.26", "Ru 0.00 1.88 -1.73"]}, {"site": 4, "place": "at the step, in an fcc hollow", "nearest_atoms": "1 Ru of the edge at 2.31 Å and 2 Ru of the terrace at 2.33 Å", "beyond_the_edge_ang": -1.54, "above_the_edge_ang": 1.71, "energy_above_this_place's_lowest_in_the_relaxations_eV": {"PBEsol": 1.25}}], "clean_slab_in_PBEsol": {"work_function_eV": 4.86, "atom_of_the_terrace": {"neighbours_within_3.1_ang": 9, "filled_d_states'_centre_relative_to_the_Fermi_level_eV": -2.71}, "atom_of_the_foot": {"neighbours_within_3.1_ang": 10, "filled_d_states'_centre_relative_to_the_Fermi_level_eV": -2.84}, "atom_of_the_edge": {"neighbours_within_3.1_ang": 7, "filled_d_states'_centre_relative_to_the_Fermi_level_eV": -2.55}}, "bulk_lattices_ang": {"r²SCAN+rVV10": {"a": 2.701, "c": 4.253}, "PBEsol": {"a": 2.687, "c": 4.235}, "RPBE": {"a": 2.728, "c": 4.299}}, "run_times": ["r²SCAN+rVV10 fit of a bulk lattice, in VASP (2 atoms): 517 s on 16 vCPUs (AMD EPYC).", "PBEsol fit of a bulk lattice, in VASP (2 atoms): 189 s on 16 vCPUs (AMD EPYC).", "RPBE fit of a bulk lattice, in VASP (2 atoms): 158 s on 16 vCPUs (AMD EPYC).", "PBEsol relaxation of a slab, in VASP, 12 runs (46 to 139 atoms): 730 to 5,057 s each on 32 vCPUs (AMD EPYC).", "PBEsol relaxation of a slab, in VASP, which ended unfinished, 9 runs (139 atoms): 3,515 to 5,517 s each on 32 vCPUs (AMD EPYC, Intel Xeon).", "PBEsol single point of a slab, in VASP, 5 runs (138 to 139 atoms): 1,654 to 4,052 s each on 32 vCPUs (AMD EPYC).", "r²SCAN+rVV10 single point of a slab, in VASP, 3 runs (139 atoms): 3,713 to 5,537 s each on 32 vCPUs (AMD EPYC, Intel Xeon).", "RPBE single point of a slab, in VASP, 3 runs (139 atoms): 2,416 to 4,259 s each on 32 vCPUs (AMD EPYC, Intel Xeon)."]}